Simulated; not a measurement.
{"reaction": "Sn(CH3)4 + Si2H6 → SnH(CH3)3 + CH3SiH2SiH3", "what": "Exchange of ligands in the gas: CH3 on Sn changes places with H on the Si of Si2H6.", "about": "One reaction of two uncharged molecules in the gas. The first is a precursor for atomic layer or chemical vapour deposition, a fragment of one or the product of its earlier exchanges, and the other a co-reactant, etchant, by-product or radical that it may meet. Such reactions run where doses overlap, and are only analogues of those on a surface. The reaction was listed by rule, so the same pair may react faster in another way, and its molecules may never have been made. Each is taken as a monomer, though some, such as BH3 and many of Al's, dimerise. Formulas show which atoms are joined, and no multiple bonds.", "method": {"program": "PySCF 2.15.1, in Gaussian basis sets with density fitting. Elements beyond Kr have scalar-relativistic core potentials, and lighter ones no relativity.", "search": "The learned potential OrbMol-v2 searched each molecule's shapes, conformers and spins. It sought the path from random guesses with the bonds half made, and by drawing the free molecules together, and followed each saddle down on both sides. Isomers of one complex are taken to interconvert freely.", "structures": "The lowest few forms of each molecule and the lowest path's saddles were relaxed in ωB97X-D3(BJ), in def2-TZVP with def2-SVP on C and H. So were that path's intermediates, and the reactants' complex and the deepest one where the potential binds them by over 34 kJ/mol, in one whole spin. That functional also gave the harmonic vibrations (by finite differences), the dipoles, the Mayer bond orders and the Hirshfeld charges, whose free atoms are spherical, spin-restricted Hartree–Fock ones.", "energies": "Single points on those structures in def2-TZVPD, with no counterpoise correction. ωB97M-V is the main method, and each molecule has the spin that is lowest in it. Open shells are unrestricted, and so is a singlet saddle, pair's complex or molecule with a partly filled d shell, where ωB97X-D3(BJ) finds that lower. Those states were tested for stability only in that functional, from which the others start. The d⁰ molecules of Cr, Ru and Os were tested too, unless a doubt says otherwise, but are taken as open shells only where all four functionals prefer that by 8 kJ/mol or more, since exact exchange favours it. Other singlet molecules are restricted and untested. r²SCAN has no exact exchange, and usually puts barriers too low. Spin–orbit coupling is left out, but for the levels of free O, OH and halogen atoms, which are from separate first-order PBE0 runs in our DFT code.", "CCSD(T)": "On restricted Hartree–Fock orbitals with a frozen core, in def2-TZVPP, plus MP2's change on going to def2-QZVPP. It isn't extrapolated to a complete basis. Transition metals' outer s and p shells, and the d shells of Ga to Br and In to I, are correlated in these valence bases with no counterpoise correction, which overbinds their saddles and complexes (by up to 26 kJ/mol, or 39%, in a few tests in MP2).", "thermal_terms": "Ideal gases at 1 bar, of rigid rotors with unscaled harmonic vibrations, each in one conformer. The entropy of modes under about 100 cm⁻¹ is damped by Grimme's formula. All the methods share these terms.", "rates": "Transition-state theory from the free reactants over each saddle, with Eckart's tunnelling. That is in series with their meeting, as hard spheres 5 Å across, and with the products' parting, by detailed balance with such a meeting (or for a single product, with its falling apart at kT/h). They're forward rates, in the limit of high pressure, with any complex in a steady state. An error of 10 kJ/mol changes one eightfold at 300 °C. The shared entropies' error can be tenfold too, and isn't in the spread."}, "known_errors": ["Against measurements on small molecules, ωB97M-V missed three of our five marks. Its reaction enthalpies are off by 7 kJ/mol on average (8%) in 27 cases with no transition metal, which passed, and by 20 (24%) in 14 with one, which missed. Its 16 rates of abstraction are off threefold on average, which passed. Its 12 other rates are off twentyfold, and their changes between like cases by 106%, which missed. The worst are its only two of transition metals: Ti(NMe2)4 with NH3 is ten million times too slow, for no known reason, and Fe(CO)4 with H2, which changes spin, 20,000 times too fast. Its 20 activation energies are off by 7 kJ/mol (42%), which missed. In that order CCSD(T), which lacks that Ti case, is off by 6%, 16%, elevenfold, eightfold and 21%. Four more cases have no calculated rate. Nearly all the rates are of silanes and germanes, and none is of Mo, W, Ru, Rh or Ir, nor of an exchange between centres, a silylation, an addition to an oxo or a transfer of O.", "In 47 random cases with a rate, most of them small, a separate search from other random starts gave one over ten times higher in 1 (2%), by 300,000 times, and over ten times lower in 2.", "DFT refines only the potential's lowest saddle for a stage, unless that fails. "], "molecules": {"Sn(CH3)4": {"spin": "singlet", "reacting_bonds": ["Sn–C 2.14 Å, order 1.02"], "charges_e": ["Sn +0.52"], "dipole_D": 0.0, "symmetry_number": 12}, "Si2H6": {"spin": "singlet", "reacting_bonds": ["Si–H 1.49 Å, order 0.95"], "charges_e": ["Si +0.20"], "dipole_D": 0.0, "symmetry_number": 6}, "SnH(CH3)3": {"spin": "singlet", "reacting_bonds": ["Sn–H 1.72 Å, order 0.93"], "charges_e": ["Sn +0.47"], "dipole_D": 0.63, "symmetry_number": 3}, "CH3SiH2SiH3": {"spin": "singlet", "reacting_bonds": ["Si–C 1.88 Å, order 1.11"], "charges_e": ["Si +0.23"], "dipole_D": 0.92, "symmetry_number": 1}}, "reaction_enthalpy_at_298_K_kJ_mol": {"ωB97M-V": -14.8, "PW6B95-D3(BJ)": -14.8, "PBE0-D3(BJ)": -16.0, "r²SCAN-D4": -15.9, "CCSD(T)": -8.3, "range": "7.7 kJ/mol, 55% of their mean size", "signs": "agree"}, "of_which_zero_point_kJ_mol": 1.2, "reaction_entropy_at_298_K_J_mol_K": 20.9, "ωB97M-V_reaction_free_energy_at_1_bar_kJ_mol": {"100 °C": -22.7, "200 °C": -25.0, "300 °C": -27.3, "400 °C": -29.5}, "paths": [{"whole_spin": "singlet", "tries": 128, "path": "The lowest found. A lower one may exist.", "stages": [{"saddle_between": "the reactants' complex and the products' complex, by descents in DFT", "imaginary_mode_cm-1": "404i", "enthalpy_over_the_free_reactants_at_298_K_kJ_mol": {"ωB97M-V": 242.7, "PW6B95-D3(BJ)": 231.5, "PBE0-D3(BJ)": 227.9, "r²SCAN-D4": 228.9, "CCSD(T)": 246.3, "range": "18.4 kJ/mol, 8% of their mean size", "signs": "agree"}, "of_which_zero_point_kJ_mol": 5.2, "entropy_at_298_K_J_mol_K": -156.3, "parting": ["Sn–C 2.40 Å, order 0.45", "Si–H 1.62 Å, order 0.55"], "forming": ["Sn–H 2.09 Å, order 0.28", "Si–C 2.17 Å, order 0.63"], "other_bonds_between_the_two": ["Sn–Si 2.86 Å, order 0.27"], "charge_on_the_first_reactants_atoms_e": 0.22, "structure_Å": "Sn 0.00 0.00 0.00; C -1.03 1.75 -0.70; H -1.38 1.61 -1.73; H -0.33 2.60 -0.69; H -1.89 2.01 -0.06; C -2.13 -1.10 -0.11; H -2.64 -2.01 0.25; H -2.71 -0.70 -0.96; H -2.24 -0.43 0.76; C 0.31 0.18 2.09; H 0.49 -0.81 2.54; H 1.19 0.81 2.28; H -0.56 0.64 2.56; C 1.70 -0.13 -1.27; H 1.39 -0.20 -2.32; H 2.29 0.80 -1.15; H 2.32 -1.00 -1.02; Si -0.78 -2.63 -0.84; H 0.32 -2.57 -1.86; H 0.28 -2.06 0.26; H -1.93 -2.83 -1.81; Si -0.80 -4.58 0.43; H -1.56 -4.31 1.69; H 0.59 -4.95 0.82; H -1.44 -5.74 -0.24"}]}], "rates": {"°C": [100, 200, 300, 400], "log10_rate_constant_cm3_per_molecule_and_s": {"ωB97M-V": [-48.6, -41.3, -36.5, -33.1], "PW6B95-D3(BJ)": [-47.0, -40.0, -35.5, -32.3], "PBE0-D3(BJ)": [-46.5, -39.6, -35.2, -32.0], "r²SCAN-D4": [-46.6, -39.8, -35.2, -32.1], "CCSD(T)": [-49.1, -41.7, -36.8, -33.4], "range": [2.6, 2.1, 1.6, 1.4]}, "ωB97M-V_log10_chance_per_collision": [-39.1, -31.8, -27.1, -23.8], "ωB97M-V_limited_at_300_°C_by": "a saddle", "ωB97M-V_tunnelling_factor_at_the_highest_saddle": [1.1, 1.1, 1.0, 1.0]}, "run_times": ["search over shapes, conformers and spins, with the learned potential OrbMol-v2, 4 runs (8 to 17 atoms): 12 to 50 s each on 4 vCPUs (AMD EPYC, Intel Xeon).", "ωB97X-D3(BJ) relaxations and vibrations, and single points in four functionals, in PySCF (17 atoms): 384 s on 8 vCPUs (AMD EPYC).", "ωB97X-D3(BJ) relaxations and vibrations, and single points in four functionals, in PySCF, 3 runs (8 to 14 atoms): 60 to 308 s each on 4 vCPUs (AMD EPYC).", "search for a reaction's path, with the learned potential OrbMol-v2, 2 runs (25 atoms): 806 to 1,200 s each on 16 vCPUs (AMD EPYC).", "ωB97X-D3(BJ) saddle search and vibrations, and single points in four functionals, in PySCF (25 atoms): 4,332 s on 8 vCPUs (AMD EPYC).", "CCSD(T) in a triple-zeta basis, and MP2 in that and a quadruple-zeta one, in PySCF (25 atoms): 8,129 s on 32 vCPUs (Intel Xeon).", "CCSD(T) in a triple-zeta basis, and MP2 in that and a quadruple-zeta one, in PySCF, 2 runs (14 to 17 atoms): 773 to 1,463 s each on 16 vCPUs (AMD EPYC).", "CCSD(T) in a triple-zeta basis, and MP2 in that and a quadruple-zeta one, in PySCF (8 atoms): 59 s on 4 vCPUs (AMD EPYC).", "CCSD(T) in a triple-zeta basis, and MP2 in that and a quadruple-zeta one, in PySCF (11 atoms): 127 s on 8 vCPUs (AMD EPYC)."]}